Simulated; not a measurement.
{"formula": "MgGa2Br8", "space_group": "C2/c", "property": "orbital make-up of the electronic states", "method": {"name": "r²SCAN+rVV10, with Löwdin's projections of the states", "program": "our DFT code", "known_error": "In our tests on 61 crystals, our DFT code and VASP agreed within 0.05 eV on a centre and 1 point on a share nine times in ten, but another choice of orbitals often changes a share by 10 to 60% of itself, and typically moves a centre by 0.1 eV, or by 0.3 for an early metal's d and 0.7 for a metal's p."}, "notes": ["Our DFT code projects the states on free atoms' orbitals, made orthogonal by Löwdin's method, and our own script averages over energy, so counts and shares are approximate.", "A shell's centre is the mean energy of the middle 80% of its filled states, over all its element's atoms, and its marks are the means around their 10% and 90% points. Its count includes its share of the bonds, so a formally empty shell has one too.", "Energies are from the valence-band top, and states are counted down to −17 eV. A shell may have gaps between its marks, so its centre is a mean and needn't be a level. Weight in a distant band can pull a mark far out, and the centre too.", "The shares of the highest filled and the lowest empty state are means over any states that are degenerate with them. Those within 0.3 eV can differ, since a flatter band nearby can outweigh that state.", "The rest of the states lies in shells that aren't named, such as most elements' outer s, or in no orbital, as between the atoms. Most metals' empty p shells aren't projected on, so their neighbours' counts and shares take in part of that weight.", "These states are calculated without spin–orbit coupling, which would split Br 4p.", "The remaining notes are on the crystal's structure and ground state.", "The gap of a halide in r²SCAN+rVV10 is typically 25 to 35% too narrow, by our tests."], "values": {"filled_shells": {"Ga 4s": {"electrons_per_atom": 1.0, "centre_eV": -7.08, "lower_mark_eV": -14.5, "upper_mark_eV": -5.2}, "Ga 4p": {"electrons_per_atom": 1.6, "centre_eV": null, "lower_mark_eV": null, "upper_mark_eV": -1.9}, "Br 4p": {"electrons_per_atom": 5.4, "centre_eV": -1.51, "lower_mark_eV": -3.7, "upper_mark_eV": -0.2}}, "shares_within_0.3_eV_of_the_valence_band_top_percent": {"Br 4p": 98, "Ga 4p": 1, "the rest": 1}, "shares_within_0.3_eV_of_the_conduction_band_bottom_percent": {"Ga 4s": 44, "Br 4p": 37, "Ga 4p": 3, "the rest": 15}, "shares_of_the_highest_filled_state_percent": {"Br 4p": 99, "the rest": 1}, "shares_of_the_lowest_empty_state_percent": {"Ga 4s": 44, "Br 4p": 34, "Ga 4p": 3, "the rest": 19}}, "structure": {"cell": {"a": 18.16, "b": 7.92, "c": 12.414, "beta": 131.92}, "sites": [["Mg", "4e", 0, -0.0083, 0.25], ["Ga", "8f", 0.0881, 0.2565, 0.5337], ["Br", "8f", 0.0746, 0.2323, 0.1934], ["Br", "8f", 0.0901, 0.2588, 0.7262], ["Br", "8f", 0.1597, 0.0076, 0.5304], ["Br", "8f", 0.1684, 0.4926, 0.5529]], "relaxed_in": "r²SCAN+rVV10", "starting_structure": "a guess, made by putting other elements into another crystal's structure, and relaxing or resizing it with learned potentials"}, "ground_state": {"method": "r²SCAN+rVV10", "program": "our DFT code", "energy_above_hull_meV_per_atom": 0, "magnetic_order": "none"}, "notes_on_the_results": {"notes": ["Part of Ga 4p lies far down, among the s bands, which pull its lower mark down to −14.3 eV, and can pull its centre too, which comes out at −6.17 eV, so neither is given as a value."]}, "run_times": {"this_property": ["Our DFT code, r²SCAN+rVV10 single point with density of states (22 atoms, 4×4×4 k-mesh, 8×8×8 k-mesh for the density of states): 4.0 min on 16 vCPUs (Intel Xeon)."]}}